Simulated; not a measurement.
{"formula": "WNi6Au", "space_group": "P4/mmm", "property": "Bader charges", "method": {"name": "r²SCAN, with Bader's analysis of the density", "program": "our DFT code", "known_error": "In our tests on over 100 crystals, our DFT code's and VASP's mean charges of an element differed by 0.01 e in the median, and by about 0.3 e at most, in perchlorates, where our DFT code's match a calculation with all the electrons."}, "notes": ["Sites are numbered by element in the order of the structure's list, and are given only where an element's atoms differ by 0.05 e or more.", "A Bader charge is not an oxidation state: in a salt it's usually smaller, and in an alloy it also counts how the atoms share the space.", "Our own script averages the atoms' charges, and gives any maximum of the density on a bond between two like atoms of a non-metal or metalloid to those atoms.", "Electrons between the atoms, as in an electride, count as an atom's unless the density has a maximum there.", "The values leave out spin–orbit coupling."], "caution": "The crystal's structure or ground state is in some doubt; see the notes after the results.", "values": {"mean_charges_e": {"W": 0.89, "Ni": -0.05, "Au": -0.57}, "charges_of_unlike_sites_e": {"Ni1": -0.23, "Ni2": 0.18, "Ni3": -0.07}, "mean_basin_volumes_Å3": {"W": 13.2, "Ni": 10.8, "Au": 17.0}}, "structure": {"cell": {"a": 3.624, "c": 7.247}, "sites": [["W", "1a", 0, 0, 0], ["Ni", "1c", 0.5, 0.5, 0], ["Ni", "1d", 0.5, 0.5, 0.5], ["Ni", "4i", 0, 0.5, 0.237], ["Au", "1b", 0, 0, 0.5]], "relaxed_in": "r²SCAN", "starting_structure": "a guess, made by putting other elements into a known structure and scaling its cell"}, "ground_state": {"method": "r²SCAN", "program": "our DFT code", "energy_above_hull_meV_per_atom": 37, "magnetic_order": "antiferromagnetic", "kind_of_order_is_decided_in_this_method": false}, "notes_on_the_results": {"notes": ["The remaining notes are on the crystal's structure and ground state.", "The magnetic order is undecided, since the lowest states are too close to rank with confidence. DFT often gives a metal weak moments that the real one lacks, so this one's may not be real."]}, "run_times": {"this_property": ["Our DFT code, r²SCAN single point with Bader charges (16 atoms, 490 k-points, spin-polarised): 47 s on 16 vCPUs (AMD EPYC)."]}}